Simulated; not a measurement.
{"subject": "Segregation of Ni to the Σ3 (111)[1-10] symmetric tilt boundary of W (bcc)", "series": ["Guests at the Σ3 (111)[1-10] symmetric tilt boundary of W (bcc), in which the guest changes", "Ni at the grain boundaries of W (bcc), in which the boundary changes", "Ni at the Σ3 (111)[1-10] symmetric tilt boundary of bcc metals, in which the host changes"], "method": "Plane-wave PAW r²SCAN in our DFT code, at a cutoff of 480 eV, with no spin–orbit coupling, zero-point energy or entropy. The periodic cell has 120 sites and one guest for every 0.70 nm² of the boundary, 9.0 Å from its images. Its size is fixed, and its second boundary, whose atoms are held, is 14.1 Å away. The learned potential PET-MAD proposed forms at the boundary from 16 starts. r²SCAN relaxed 5 of those forms, mostly the likeliest to be lowest. The perfect crystal, in a cell of 128 sites, was searched likewise. The starts had the guest both on sites and in holes, and an atom that it replaces goes to the perfect crystal. A guest beside a vacancy wasn't tried, and a large one may lie lower there. Relaxations ran to 0.015 eV/Å, looser than the program's default, on 6 k-points with a Gaussian smearing of 0.25 eV. Each energy is a single point on 30 k-points, at a smearing of 0.15 eV, with a search for lower electronic states, extrapolated to no smearing. In those the program solves a few k-points and interpolates to the rest, which isn't its default, and the search's trials take a coarser mesh. The other cells' meshes are about as dense. The other methods are such single points on r²SCAN's lowest structures, scaled to their own volume of W: PBEsol (360 eV, lengths × 0.9952) and RPBE (360 eV, lengths × 1.0091). Neighbours are an element's atoms up to 1.25 times as far as its nearest. A segregation energy is a form's energy less that of the guest's lowest form in the perfect crystal, so a negative one means that the boundary binds it. Whether the guest would dissolve or precipitate isn't tested.", "known_errors": "In our tests on 14 cases in metals, twice the area moved the lowest segregation energy by 0.04 eV on average (6% of the mean size, and at most 0.20 eV), and the change in the work of separation by 0.05 eV on average (5% of the mean size, and at most 0.39 eV). Harder searches on other potentials found a form over 0.05 eV lower, in the bulk or at the boundary, in none of 40 random cases, and on the faces in 1 of 40.", "lab_check": "This sort missed its lab check, of segregation energies in metals. Differences between guests' enthalpies in one metal were off by 0.43 eV, or 139% of their measured size. The median of three of our higher-energy boundaries stood for a polycrystal. Ours is the lowest site's energy at 0 K, while a measurement is made hot, and averages over many sites.", "clean_boundary": {"method": "r²SCAN", "crystal": "bcc", "sigma": 3, "disorientation_deg": 60.0, "energy_J_m2": 2.584, "excess_volume_A": 0.36, "work_of_separation_J_m2": 5.09, "roomiest_hole_radius_A": 2.16, "roomiest_hole_radius_in_the_bulk_A": 1.77, "repeat_in_coincidence_cells": 1, "found_by": "A search of 3,312 trials on interatomic potentials, ranked by the learned PET-MAD, varied the grains' slide, the boundary's number of atoms and its repeat, at the crystal's composition. r²SCAN relaxed the lowest candidates, and this is the lowest of those that ended soundly, or the simplest that ties with it. Another form lies within 3% of its energy."}, "in_the_perfect_crystal": [{"form": "in place of W", "r²SCAN": {"site_without_the_guest": {"neighbours": "14 W at a mean 2.92 Å", "Voronoi_volume_A3": 15.9}, "guest_to_neighbours_A": {"W": [2.73, 2.73, 2.73, 2.74, 2.74, 2.74, 2.74, 2.74, 3.13, 3.13, 3.13, 3.13, 3.13, 3.14]}, "guest_Voronoi_volume_A3": 15.7, "largest_move_of_the_host_A": 0.04, "guest_Bader_charge_e": -0.32}}], "at_the_boundary": [{"form": "interstitial, on the plane", "such_places_per_nm2": 5.75, "r²SCAN": {"nearest_site_of_the_clean_cell_A": 2.0, "guest_to_neighbours_A": {"W": [2.27, 2.27, 2.62, 2.62, 2.62]}, "guest_Voronoi_volume_A3": 13.4, "largest_move_of_the_host_A": 0.27, "guest_Bader_charge_e": -0.7, "segregation_energy_eV": -2.06}}, {"form": "in place of W, 1.2 Å from the plane (the tightest site)", "such_places_per_nm2": 11.5, "r²SCAN": {"site_without_the_guest": {"neighbours": "11 W at a mean 2.82 Å", "Voronoi_volume_A3": 16.0}, "guest_to_neighbours_A": {"W": [2.42, 2.46, 2.59, 2.59, 2.59, 2.92, 2.92, 2.93, 2.94, 2.94, 2.94]}, "guest_Voronoi_volume_A3": 14.7, "largest_move_of_the_host_A": 0.23, "guest_Bader_charge_e": -0.71, "segregation_energy_eV": -1.79}}, {"form": "near a site of W, whose atom it has pushed into a hole, 2.7 Å from the plane", "such_places_per_nm2": 11.5, "r²SCAN": {"site_without_the_guest": {"neighbours": "13 W at a mean 2.96 Å", "Voronoi_volume_A3": 17.4}, "guest_off_that_site_A": 0.69, "guest_to_neighbours_A": {"W": [2.24, 2.29, 2.59, 2.59, 2.59]}, "guest_Voronoi_volume_A3": 13.4, "largest_move_of_the_host_but_for_the_pushed_atom_A": 0.22, "guest_Bader_charge_e": -0.71, "segregation_energy_eV": -1.69}}, {"form": "in place of W, 2.0 Å from the plane", "such_places_per_nm2": 11.5, "r²SCAN": {"site_without_the_guest": {"neighbours": "13 W at a mean 2.96 Å", "Voronoi_volume_A3": 17.4}, "guest_to_neighbours_A": {"W": [2.61, 2.69, 2.69, 2.69, 2.7, 2.7, 2.7, 3.07, 3.08, 3.08]}, "guest_Voronoi_volume_A3": 16.7, "largest_move_of_the_host_A": 0.06, "guest_Bader_charge_e": -0.39, "segregation_energy_eV": -0.75}}, {"form": "in place of W, on the plane (the roomiest site)", "such_places_per_nm2": 5.75, "r²SCAN": {"site_without_the_guest": {"neighbours": "14 W at a mean 3.05 Å", "Voronoi_volume_A3": 19.1}, "guest_to_neighbours_A": {"W": [2.86, 2.86, 2.89, 2.89, 2.89, 2.89, 2.89, 2.89, 3.22, 3.22, 3.22, 3.22, 3.22, 3.22]}, "guest_Voronoi_volume_A3": 18.7, "largest_move_of_the_host_A": 0.06, "guest_Bader_charge_e": -0.26, "segregation_energy_eV": -0.48}}], "lowest_form": {"segregation_energy_eV": {"r²SCAN": -2.06, "PBEsol": -1.86, "RPBE": -1.7}, "agreement": "The methods agree on the sign. In r²SCAN, PBEsol and RPBE the boundary binds the guest. They span 0.36 eV, or 17% of the largest.", "second_code": "On the same structures and the relaxations' k-points, VASP's r²SCAN differs from our DFT code's by -0.048 eV, or 2.3% of the value."}, "cohesion": {"method": "The cell is parted at the weakest cut that was found for the clean boundary (others may be as weak) by 13 Å of vacuum, with a dipole correction, and relaxed. The change in the work of separation is the guest's energy on the faces less that in its lowest form at the boundary (Rice and Wang's measure), so a positive one strengthens it and a negative one embrittles it. This is ideal brittle parting, with no plasticity, and it matters only as far as the guest gathers there. r²SCAN relaxed 3 of the potential's forms on the faces.", "lab_check": "This sort passed its lab check, of the sign of a guest's effect on cohesion in metals. Most of those measurements are loose, and the size of the change is unchecked.", "with_the_guest_in_its_lowest_form_on_or_just_under_either_face": {"form": "added, 0.7 Å beyond the outermost plane of a face", "r²SCAN": {"guest_to_neighbours_A": {"W": [2.29, 2.67, 2.67, 2.67]}, "largest_move_of_the_host_A": 0.17, "guest_Bader_charge_e": -0.48, "change_in_work_function_eV": 0.08, "segregation_energy_eV": -1.84}, "change_in_work_of_separation_eV_per_guest": {"r²SCAN": 0.22, "PBEsol": 0.15, "RPBE": -0.02}, "at_this_coverage": {"r²SCAN": {"J_m2": 0.05, "percent_of_the_clean_work": 1.0}}, "agreement": "In r²SCAN and PBEsol it raises the work of separation of the boundary. In RPBE the value is within 0.05 eV of zero. They span 0.24 eV, or 109% of the largest."}, "with_the_guest_left_where_that_cut_finds_it": "the same form"}, "structure": {"about": "The lowest form at the boundary, relaxed in r²SCAN, in Å, from the guest outwards. The boundary is normal to z.", "cell": [[8.963, 0.0, 0.0], [4.482, 7.762, 0.0], [0.0, 0.0, 28.16]], "atoms": "Ni 0.00 0.00 0.00; W 0.00 0.00 2.27; W 0.00 0.00 -2.27; W 0.00 -2.62 0.00; W -2.27 1.31 0.00; W 2.27 1.31 0.00; W 2.23 -1.28 1.26; W -2.23 -1.28 -1.26; W -2.23 -1.28 1.26; W 2.23 -1.28 -1.26; W 0.00 2.57 1.26; W 0.00 2.57 -1.26; W 0.00 -2.60 2.96; W 0.00 -2.60 -2.96; W -2.25 1.30 -2.96; W 2.25 1.30 2.96; W -2.25 1.30 2.96; W 2.25 1.30 -2.96; W 2.26 -1.30 3.90; W -2.25 -1.30 -3.90; W -2.26 -1.30 3.90; W 2.26 -1.30 -3.90; W 0.00 2.61 3.90; W 0.00 2.61 -3.90; W 0.00 0.00 4.85; W 0.00 0.00 -4.85; W 2.24 -3.88 2.02; W -2.24 -3.88 -2.02; W -4.48 0.00 -2.02; W 4.48 0.00 2.02; W -2.24 -3.88 2.02; W -4.48 -2.59 0.00; W 4.48 2.59 1.25; W 4.48 2.59 -1.25; W -4.48 -2.59 -2.92; W -4.48 -2.59 2.92; W 0.00 -2.59 5.70; W 0.00 -2.59 -5.70; W 2.25 1.30 5.70; W -2.25 1.30 -5.70; W -2.25 1.30 5.70; W 2.25 1.30 -5.70; W 4.48 2.59 3.89; W 4.48 2.59 -3.89; W 2.24 -3.88 4.78; W -2.24 -3.88 -4.78; W -2.24 -3.88 4.78; W 4.48 0.00 4.78; W 4.48 0.00 -4.78; W 2.25 -1.29 6.62; W -2.25 -1.29 -6.62; W -2.25 -1.29 6.62; W 2.25 -1.29 -6.62; W 0.00 2.60 6.62; W 0.00 2.60 -6.62; W 0.00 0.01 7.53; W 0.00 0.01 -7.53; W -4.48 -2.58 -5.69; W -4.48 -2.58 5.69; W -6.72 -3.88 -2.02; W 4.48 2.59 6.61; W 4.48 2.59 -6.61; W 2.24 -3.88 7.52; W -2.24 -3.88 -7.52; W -2.24 -3.88 7.52; W 2.24 -3.88 -7.52; W 4.48 0.01 7.52; W 4.48 0.01 -7.52; W 0.00 -2.58 8.45; W 0.00 -2.58 -8.45; W 2.24 1.30 8.45; W -2.24 1.30 -8.45; W -2.24 1.30 8.45; W 2.24 1.30 -8.45; W -6.72 -3.88 -4.78; W 2.24 -1.29 9.35; W -2.24 -1.29 -9.35; W -2.24 -1.29 9.35; W 2.24 -1.29 -9.35; W 0.00 2.60 9.35; W 0.00 2.60 -9.35; W -4.48 -2.58 -8.45; W -4.48 -2.58 8.45; W 0.00 0.01 10.24; W 0.00 0.01 -10.24; W 4.48 2.59 9.35; W 4.48 2.59 -9.35; W 2.24 -3.87 10.23; W -2.24 -3.87 10.23; W -2.24 -3.87 -10.23; W 2.24 -3.87 -10.23; W 4.48 0.01 10.23; W 4.48 0.01 -10.23; W 0.00 -2.58 11.19; W 0.00 -2.58 -11.19; W 2.24 1.30 11.19; W -2.24 1.30 -11.19; W 2.24 1.30 -11.19; W -2.24 1.30 11.19; W -4.48 -2.58 -11.19; W -4.48 -2.58 11.19; W 2.24 -1.28 12.08; W -2.24 -1.28 12.08; W 2.24 -1.28 -12.08; W -2.24 -1.28 -12.08; W 0.00 2.60 12.08; W 0.00 2.60 -12.08; W 0.00 0.01 12.84; W 0.00 0.01 -12.84; W 4.48 2.60 12.08; W 4.48 2.60 -12.08; W 2.24 -3.87 12.84; W -2.24 -3.87 12.84; W 2.24 -3.87 -12.84; W -2.24 -3.87 -12.84; W 4.48 0.01 12.84; W 4.48 0.01 -12.84; W 0.00 -2.58 14.08; W 2.24 1.30 14.08; W -2.24 1.30 14.08; W -4.48 -2.58 14.08"}, "run_times": ["relaxations with the learned potential PET-MAD, which propose the guest's sites, 3 runs (120 to 128 atoms): 74 to 78 s each on 16 vCPUs (AMD EPYC).", "r²SCAN relaxation in our DFT code, 3 runs (120 to 128 atoms): 133 to 304 s each on 8 vCPUs (AMD EPYC).", "r²SCAN relaxation in our DFT code, in which at least one calculation stopped for want of memory, 7 runs: 208 to 466 s each on 8 vCPUs (AMD EPYC).", "r²SCAN relaxation in our DFT code, 5 runs (120 to 129 atoms): 16 to 33 s each on one H200.", "r²SCAN single point, with a search for lower electronic states, in our DFT code, 11 runs (120 to 128 atoms): 26 to 63 s each on one H200.", "PBEsol stresses of the perfect crystal, for its lattice, in our DFT code (1 atoms): 4 s on 16 vCPUs (AMD EPYC).", "PBEsol single point, with a search for lower electronic states, in our DFT code, 2 runs (120 to 128 atoms): 25 to 32 s each on one H100.", "PBEsol single point, with a search for lower electronic states, in our DFT code, 3 runs (121 to 128 atoms): 14 to 30 s each on one H200.", "RPBE stresses of the perfect crystal, for its lattice, in our DFT code (1 atoms): 5 s on 16 vCPUs (AMD EPYC).", "RPBE single point, with a search for lower electronic states, in our DFT code, 4 runs (121 to 128 atoms): 16 to 38 s each on one H200.", "r²SCAN relaxation in our DFT code, 7 runs (119 to 121 atoms): 257 to 970 s each on 16 vCPUs (AMD EPYC, Intel Xeon).", "RPBE single point, with a search for lower electronic states, in our DFT code (120 atoms): 27 s on one H100.", "r²SCAN relaxation in our DFT code, 2 runs (120 atoms): 14 to 32 s each on one H100.", "PBEsol single point, with a search for lower electronic states, in our DFT code (120 atoms): 436 s on 16 vCPUs (AMD EPYC).", "RPBE single point, with a search for lower electronic states, in our DFT code (120 atoms): 359 s on 16 vCPUs (AMD EPYC)."]}